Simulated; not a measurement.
{"film": "amorphous In–Ga–Zn oxide (In:Ga:Zn = 1:2:1)", "defect": "one F in place of an O", "series": "F atoms in place of O in amorphous In–Ga–Zn oxide (In:Ga:Zn = 1:2:1), from site to site", "method": "Plane-wave PAW DFT in our DFT code, at the one k-point (¼, ¼, ¼) and at the film's own fixed lattice. r²SCAN found the structures, with the middle of a smooth cutoff at 330 eV in the searches and then at 540 eV. HSE06, DD-PBE0 and HISS are single points at those structures, at 510 eV. DD-PBE0 has 1/ε∞ = 0.287 of exact exchange, by the film's calculated ε∞, and HISS is a double range-separated hybrid. An even number of electrons was relaxed without spin, and then tested for a lower magnetic state in r²SCAN, but not in the hybrids. \"HSE06, relaxed\" is no single point, but has each structure converged again in HSE06. At each charge DFT relaxed starting structures about the site. Where a first round of those gave a form of the wanted sort, with an even number of electrons, a learned potential proposed more. The lowest form of that sort was taken, which needn't be the lowest in the cell. Where hops were searched, it then settled, step by step, into any lower minimum that it reaches with its charge kept, either over less than 0.2 eV or, if that minimum is no hop away, by a way no higher than its lowest hop. The film wasn't annealed about it. At +1 it's the ion F⁻ at the chosen O's site, or within 2.5 Å of it. At −1, r²SCAN searched for a form that traps two further electrons on metals, of which one lies within 4.2 Å of that site or of the ion. Where there is none, or the level (+1/−1) lies over the conduction edge, it's a shallow donor as far as this search shows, and any such trap is at most metastable. Its starts had the ion at or beside its site, so that form and level are for an ion that has had no time to diffuse away. Parting into a neutral vacancy and a distant ion is often lower, and is estimated apart, where both were calculated. That adds the vacancy's formation energy to that of the added ion that is its cell's lowest in r²SCAN, with no interaction or barrier. Charge 0 wasn't searched, since all three traps of one electron that we tested gave it to the band in a larger cell. A hop moves the defect by over 1.5 Å, or changes which anions are bonded to each other. It keeps its charge all the way, and in r²SCAN has a barrier back of at least 0.15 eV. Ways on which the charge leaves for a band weren't aimed at, and don't count. A move of under 2.5 Å counts only if the ion both loses a metal and gains one. Changing places with an O was hardly searched. A hop may only cross the void that it's in, and leaving that can take several times as much, so the lowest doesn't show how mobile it is. Its hops were aimed at places between the film's atoms. Most leave its own site vacant, though an O may move in. Those by way of a second vacancy, which may be far lower, weren't searched. A hop's barrier is r²SCAN's highest saddle over the start, with no zero-point energy or correction for images. Where it has several, those within 0.1 eV of that one were tested too, and some lower ones, as where its prefactor is large. Its rate adds the waiting time over any of them that lengthens the wait by a quarter or more in some method. An untested one may still be the slowest. A rate is along that one way, and counts no time in any minimum but the start. A hop's end may fall further. A single hop may be undone, so these aren't the activation energies of diffusion. Climbing-image nudged elastic bands (NEBs) ran towards the likeliest neighbouring minima. A saddle was sought at each hump, and any that converged was relaxed down both sides, until saddles, or NEBs with no hump, joined the two ends, or a few rounds had run. The lowest hops found are given, with each sort of end in turn. Rates are from harmonic transition-state theory with quantum modes and no thermal expansion, times Skodje and Truhlar's tunnelling factor for a parabolic barrier. A prefactor is one saddle's rate divided by exp(−barrier/kT), so it includes the zero-point energy, which the barrier leaves out. Every method's rate has r²SCAN's prefactor, in which any other mode within 15 cm⁻¹ of zero counts as 15. The modes are the whole cell's, at the lower cutoff. Structures and charges are r²SCAN's. A way that was still unjoined after a few rounds of NEBs was dropped, unless those put it under every joined hop, in which case more were run. In, Ga and Zn count as bonded to O, F or N within 2.65, 2.35 and 2.5 Å, and to Cl within 0.35 more. Two anions are bonded within 2.1 Å, or 2.3 with Cl. A metal's count of O leaves out an added O₂. Its bond to O is broken or made if it passes that length by 0.15 Å on both sides.", "film's_making": "The film is modelled by 8 cubic, periodic and stoichiometric cells of 171 atoms, with no surface and no hydrogen of their own. A learned potential cooled each from a melt, at 10 K/ps from 1,900 to 700 K, at no pressure. r²SCAN relaxed the cells to zero pressure, though a cube keeps a shear stress of about 1 GPa, and aged them: it put a vacancy (neutral, and +2) or a proton at each O, or a hydride beside each metal atom, relaxed, undid that and relaxed again, and kept any form that was over 0.04 eV lower with no O–O or metal–metal bond. A wider search can still find lower ones. A sputtered or ALD film isn't made so, and its structure may differ.", "known_errors": "At 14 sites of seven such defects in two compositions, r²SCAN's search was repeated with about twice the starts and paths. Two, of F and Cl in an O's place, found lower starts and hadn't ended. Of the others' 14 lowest barriers, eight stayed within 0.05 eV, and six fell, by 3 to 23%, so a lower hop is often missed. Converged again in cells four times as large, in r²SCAN at the lower cutoff, 13 barriers moved by 0.06 eV (root mean square; 4% of their mean), and one of them by about 20%. Another, which moves 26 atoms, didn't converge there. At the same structures, 94 r²SCAN barriers, none of them O₂'s, differed in VASP by 0.05 eV (root mean square; 4% of their mean), and the oxide ion's by 9%. Against the RPA at the same structures, 131 barriers of F, Cl, N₂ and the oxide ion differed by 8% in r²SCAN, 4% in HSE06, 5% in DD-PBE0 and 14% in HISS (root mean squares, over their mean of 1.3 eV). These defects' prefactors weren't tested, and nor was the harmonic approximation.", "lab_check": "We know of no measured barrier or rate that is surely this defect's, so these values are unchecked.", "cell": {"atoms": "In18 Ga36 Zn18 O99", "side_Å": 12.93, "film's_density_g/cm³": 5.66}, "site": "cell 8, site 113 (Ga2Zn), an O that was chosen at random, apart from its cell's others, though its defect then led to a lower form of the cell", "charges": [{"charge": "+1", "start": {"it_is": "a fluoride ion", "its_anions": [{"atom": "F", "its_metals_(and_how_many_O_each_has)": "Ga at 1.86 Å (3 O), Zn at 1.98 Å (3 O)", "Bader_charge_e": -0.78}]}, "search": "18 relaxations at neighbouring places, 13 NEBs and 11 saddles, some of which may be the same", "hops": [{"hop": "F moves to another place", "its_move_Å": 4.36, "its_metals": {"kept": "none", "lost": "GaZn", "gained": "InGa"}, "from_its_site_at_the_start_and_the_end_Å": [0.4, 4.8], "an_O_ends_within_1_Å_of_where_it_was": false, "saddles_on_the_way": 1, "film's_change": {"furthest_move": "F by 4.36 Å", "move_over_0.5_Å": "1 F, 2 Ga and 1 O", "bonds_made": "1 Ga–O"}, "saddle": {"its_unstable_mode_moves_most": "F", "its_anions": [{"atom": "F", "its_metals_(and_how_many_O_each_has)": "Ga at 1.90 Å (4 O), In at 2.34 Å (5 O)", "Bader_charge_e": -0.8}], "atoms_within_3.5_Å_of_the_moving_F_xyz": "F 0.00 0.00 0.00; Ga 1.35 1.33 -0.14; In -1.34 0.89 1.70; O 0.25 2.16 1.21; O -0.77 -2.42 -0.38; O 2.33 0.36 -1.34; O -0.79 -1.04 2.50; O 0.37 2.22 -1.70; O -2.84 -0.27 0.71; In -1.08 -1.68 -2.25; Zn 0.95 -1.88 2.36; Zn -0.42 3.31 -0.23; In -2.11 -2.30 1.23; O 0.70 -1.03 -3.24", "imaginary_wavenumber_cm⁻¹": 78}, "end": {"it_is": "a fluoride ion", "its_anions": [{"atom": "F", "its_metals_(and_how_many_O_each_has)": "Ga at 2.06 Å (4 O), In at 2.18 Å (5 O)", "Bader_charge_e": -0.81}]}, "end_over_the_start_eV": {"r²SCAN": 1.49, "HSE06": 1.57, "DD-PBE0": 1.55, "HISS": 1.54, "HSE06, relaxed": 1.58}, "barrier_eV": {"r²SCAN": 1.86, "HSE06": 1.92, "DD-PBE0": 1.91, "HISS": 1.92, "HSE06, relaxed": 1.92}, "barrier's_range_across_methods": {"eV": 0.06, "percent_of_their_mean": 3}, "zero-point_change_eV": 0.01, "rates": {"100 °C": {"prefactor_THz": 3.1, "log10_of_the_rate_per_second": {"r²SCAN": -12.7, "HSE06": -13.4, "DD-PBE0": -13.3, "HISS": -13.4, "HSE06, relaxed": -13.5}, "range_in_decades": 0.8}, "250 °C": {"prefactor_THz": 3.6, "log10_of_the_rate_per_second": {"r²SCAN": -5.4, "HSE06": -5.9, "DD-PBE0": -5.8, "HISS": -5.9, "HSE06, relaxed": -6.0}, "range_in_decades": 0.5}, "400 °C": {"prefactor_THz": 3.8, "log10_of_the_rate_per_second": {"r²SCAN": -1.4, "HSE06": -1.8, "DD-PBE0": -1.7, "HISS": -1.8, "HSE06, relaxed": -1.8}, "range_in_decades": 0.4}}}], "barriers_of_the_other_hops_that_were_found,_in_r²SCAN_at_the_lower_cutoff_eV": [2.59, 2.79, 2.97], "notes": ["r²SCAN's search also met a minimum 0.21 eV under the start, with the defect 3.3 Å away and 2 of the atoms moved by over 0.5 Å."]}], "note_on_the_runs": "A run of rough relaxations has up to four, with the time of all and the steps of the longest.", "run_times": ["rough r²SCAN relaxations of a search, in our DFT code, 5 runs (171 atoms): 340 to 1,621 s each on 4 vCPUs (AMD EPYC, Intel Xeon).", "rough r²SCAN bands, with their saddles and descents, in our DFT code, 13 runs (171 atoms): 237 to 3,177 s each on 4 vCPUs (AMD EPYC, Intel Xeon).", "r²SCAN saddle search and single point, in our DFT code (171 atoms): 315 s on 8 vCPUs (AMD EPYC).", "single points in HSE06, DD-PBE0, HISS, with the search for lower states, in our DFT code (171 atoms): 2,095 s on 16 vCPUs (Intel Xeon).", "HSE06 saddle search and single point, in our DFT code (171 atoms): 906 s on 16 vCPUs (Intel Xeon).", "r²SCAN relaxation and single point, in our DFT code (171 atoms): 192 s on 8 vCPUs (AMD EPYC).", "single points in HSE06, DD-PBE0, HISS, with the search for lower states, in our DFT code (171 atoms): 43 s on one H100.", "HSE06 relaxation and single point, in our DFT code (171 atoms): 23 s on one H100.", "the whole cell's rough r²SCAN force constants, by finite differences, in our DFT code, 2 runs (171 atoms): 214 to 237 s each on one H100."]}